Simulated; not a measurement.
{"formula": "Li3La3InSi2", "space_group": "P-62m", "property": "orbital make-up of the electronic states", "method": {"name": "r²SCAN, with Löwdin's projections of the states", "program": "our DFT code", "known_error": "In our tests on 61 crystals, our DFT code and VASP agreed within 0.05 eV on a centre and 1 point on a share nine times in ten, but another choice of orbitals often changes a share by 10 to 60% of itself, and typically moves a centre by 0.1 eV, or by 0.3 for an early metal's d and 0.7 for a metal's p."}, "notes": ["Our DFT code projects the states on free atoms' orbitals, made orthogonal by Löwdin's method, and our own script averages over energy, so counts and shares are approximate.", "A shell's centre is the mean energy of the middle 80% of its filled states, over all its element's atoms, and its marks are the means around their 10% and 90% points. Its count includes its share of the bonds, so a formally empty shell has one too.", "Energies are from the Fermi level, and states are counted down to −12 eV, or −17 for La 5d, In 5s, In 5p and Si 3p. A shell may have gaps between its marks, so its centre is a mean and needn't be a level. Weight in a distant band can pull a mark far out, and the centre too.", "Densities of states are of both spins, and are converged to about 5%, except beside narrow peaks and in dips. Those at the Fermi level are averaged over about 0.1 eV, so beside a steep edge they take in its tail.", "The rest of the states lies in shells that aren't named, such as most elements' outer s, or in no orbital, as between the atoms. Most metals' empty p shells aren't projected on, so their neighbours' counts and shares take in part of that weight.", "The d shell of La is wide enough to take in part of the neighbours' states, so its weight in the filled states and at the Fermi level can be too high.", "The f shell of La is empty in the free atom, so its count is mixed in from other states, and its weight in the filled states and at the Fermi level depends much on the projection.", "These states are calculated without spin–orbit coupling, which would split In 5p."], "values": {"filled_shells": {"La 5d": {"electrons_per_atom": 2.1, "centre_eV": -1.48, "lower_mark_eV": -5.4, "upper_mark_eV": -0.3}, "La 4f": {"electrons_per_atom": 0.1, "centre_eV": -0.86, "lower_mark_eV": -3.2, "upper_mark_eV": -0.2}, "In 5s": {"electrons_per_atom": 1.3, "centre_eV": -5.05, "lower_mark_eV": -5.4, "upper_mark_eV": -3.6}, "In 5p": {"electrons_per_atom": 2.7, "centre_eV": -0.83, "lower_mark_eV": -2.1, "upper_mark_eV": -0.2}, "Si 3p": {"electrons_per_atom": 3.3, "centre_eV": -1.22, "lower_mark_eV": -2.2, "upper_mark_eV": -0.4}}, "states_at_the_fermi_level_per_eV_per_atom": 0.28, "mean_states_per_eV_per_atom_in_ranges_from_the_fermi_level": {"−1.5 to 0 eV": 0.86, "−0.3 to 0 eV": 0.57, "0 to 0.3 eV": 0.15, "0 to 1.5 eV": 0.44}, "shares_at_the_fermi_level_percent": {"In 5p": 38, "La 5d": 34, "Si 3p": 15, "La 4f": 5, "In 5s": 1, "the rest": 7}, "states_at_the_fermi_level_per_eV_per_atom_of_its_element": {"La 5d": 0.29, "La 4f": 0.041, "In 5s": 0.015, "In 5p": 0.96, "Si 3p": 0.2}}, "structure": {"cell": {"a": 7.707, "c": 4.379}, "sites": [["Li", "3f", 0.2533, 0, 0], ["La", "3g", 0.5668, 0, 0.5], ["In", "1b", 0, 0, 0.5], ["Si", "2c", "1/3", "2/3", 0]], "relaxed_in": "r²SCAN", "starting_structure": "a guess, made by putting other elements into another crystal's structure, and relaxing or resizing it with learned potentials"}, "ground_state": {"method": "r²SCAN", "program": "our DFT code", "energy_above_hull_meV_per_atom": 0, "magnetic_order": "none"}, "notes_on_the_results": {"notes": ["Within 1.5 eV of the Fermi level the density of states, per eV and atom and averaged over about 0.1 eV, is highest (1.13) at −0.60 eV. It stays above half of that from −1.33 to −0.18 eV. Within 1.5 eV of the Fermi level it is lowest (0.13) at +0.60 eV."]}, "run_times": {"this_property": ["Our DFT code, r²SCAN single point with density of states (9 atoms, 288 k-points, 1,500-point k-mesh for the density of states): 11 s on 16 vCPUs (AMD EPYC)."]}}